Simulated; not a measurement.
{"formula": "HfCl2", "space_group": "P2_1/m", "property": "effective masses", "method": {"name": "r²SCAN+rVV10 without spin–orbit coupling or phonons, as the bare bands' conductivity masses, averaged over each edge's carriers at 300 K", "program": "The DFT code and BoltzTraP2 26.3.1", "known_error": "In our tests against HSE06 with spin–orbit coupling, r²SCAN's mean masses were 8% off for the electrons of 12 semiconductors and 13% off for the holes of nine, which were mostly too light."}, "notes": ["The layers lie in the ab plane.", "A carrier's mass is the harmonic mean over directions.", "The distance to the next band is the least at one k-point, among the states within 0.1 eV of the edge.", "Coordinates of k are in the reciprocal axes of the conventional cell."], "caution": "The crystal's structure or ground state is in some doubt; see the notes after the results.", "structure": {"cell": {"a": 6.095, "b": 3.251, "c": 13.207, "beta": 96.53}, "sites": [["Hf", "2e", 0.198, 0.25, 0.4963], ["Hf", "2e", 0.6998, 0.25, 0.0042], ["Cl", "2e", 0.0998, 0.25, 0.1112], ["Cl", "2e", 0.3861, 0.25, 0.8526], ["Cl", "2e", 0.544, 0.25, 0.3887], ["Cl", "2e", 0.9562, 0.25, 0.6472]], "relaxed_in": "r²SCAN+rVV10", "starting_structure": "a guess, made by putting other elements into a known structure and scaling its cell"}, "values": {"electron_mass_mₑ": 0.63, "electron_masses_by_direction_mₑ": {"along b": 0.22, "at 3° from the normal to the bc plane": 3.8, "at 3° from c": 28}, "electron_mass_within_layers_mₑ": 0.42, "electron_density_of_states_mass_mₑ": 2.7, "effective_density_of_conduction_states_at_300_K_per_cm3": 1.1e+20, "conduction_bottom_at": "near k = (0, 0.2, 0.06)", "distance_to_the_next_conduction_band_eV": 0.02, "hole_mass_mₑ": 1.1, "hole_masses_by_direction_mₑ": {"along b": 0.91, "at 4° from a": 0.94, "at 4° from the normal to the ab plane": 1.7}, "hole_mass_within_layers_mₑ": 0.92, "hole_density_of_states_mass_mₑ": 1.7, "effective_density_of_valence_states_at_300_K_per_cm3": 5.4e+19, "valence_top_at": "near k = (0, 0.2, 0.06)", "distance_to_the_next_valence_band_eV": 0.05}, "ground_state": {"method": "r²SCAN+rVV10", "program": "dft", "energy_above_hull_meV_per_atom": 68, "magnetic_order": "none"}, "notes_on_the_results": {"notes": ["The remaining notes are on the crystal's structure and ground state.", "Another structure of this formula, one built by analogy with a form of ZrCl₂, in space group R3m, lies 55 meV per atom below the crystal.", "At its size, the gap in r²SCAN+rVV10 is typically 20 to 40% too narrow, by our tests, and can be under half the real one."]}, "run_times": {"this_property": ["r²SCAN+rVV10 single point with band energies, 6 runs (12 atoms, 80 k-points): from 10 s (bands at 243 k-points) to 24 s (bands at 244 k-points) on 16 vCPUs, summing to 1.7 min.", "r²SCAN+rVV10 single point with band energies (12 atoms, 80 k-points, bands at 2 k-points): 21 s on 4 vCPUs (Intel Xeon).", "BoltzTraP2, band interpolation and Boltzmann transport (12 atoms, 6 bands, 630 irreducible k-points): 38 s on 4 vCPUs (AMD EPYC).", "Together these used 31 vCPU-minutes."]}}